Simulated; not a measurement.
{"formula": "CaSc3Pt8", "space_group": "R3m", "property": "Bader charges", "method": {"name": "r²SCAN, with Bader's analysis of the density", "program": "our DFT code", "known_error": "In our tests on over 100 crystals, our DFT code's and VASP's mean charges of an element differed by 0.01 e in the median, and by about 0.3 e at most, in perchlorates, where our DFT code's match a calculation with all the electrons."}, "notes": ["Sites are numbered by element in the order of the structure's list, and are given only where an element's atoms differ by 0.05 e or more.", "A Bader charge is not an oxidation state: in a salt it's usually smaller, and in an alloy it also counts how the atoms share the space.", "Our own script averages the atoms' charges, and gives any maximum of the density on a bond between two like atoms of a non-metal or metalloid to those atoms.", "Electrons between the atoms, as in an electride, count as an atom's unless the density has a maximum there.", "The values leave out spin–orbit coupling."], "structure": {"cell": {"a": 5.313, "c": 26.033}, "sites": [["Ca", "3a", 0, 0, 0], ["Sc", "3a", 0, 0, 0.1268], ["Sc", "3a", 0, 0, 0.5001], ["Sc", "3a", 0, 0, 0.6216], ["Pt", "3a", 0, 0, 0.3126], ["Pt", "3a", 0, 0, 0.8125], ["Pt", "9b", 0.1657, 0.8343, 0.3974], ["Pt", "9b", 0.1677, 0.8323, 0.8944]], "relaxed_in": "r²SCAN", "starting_structure": "a guess, made by putting other elements into a known structure and scaling its cell"}, "values": {"mean_charges_e": {"Ca": 1.39, "Sc": 1.68, "Pt": -0.8}, "charges_of_unlike_sites_e": {"Pt1": -0.8, "Pt2": -0.79, "Pt3": -0.77, "Pt4": -0.84}, "mean_basin_volumes_Å3": {"Ca": 12.3, "Sc": 11.5, "Pt": 20.7}}, "ground_state": {"method": "r²SCAN", "program": "our DFT code", "energy_above_hull_meV_per_atom": 171, "magnetic_order": "none"}, "run_times": {"this_property": ["Our DFT code, r²SCAN single point with Bader charges (12 atoms, 500 k-points): 75 s on 4 vCPUs (Intel Xeon)."]}}